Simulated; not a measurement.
{"property": "how strain changes a point defect's energies", "host": "zinc-blende GaAs", "formula": "GaAs", "defect": "Si on a site of Ga paired with a vacancy of Ga", "symbol": "Si_Ga–v_Ga", "method": "Plane-wave PAW DFT, in a supercell of 256 sites with one k-point away from Γ, Gaussian smearing of 0.01 eV and no symmetry, at 0 K and without vibrations, dispersion or spin–orbit coupling. Each charge starts from its own lowest site, structure and spin, which a search of many sites, rebonded shapes and random moves had found in r²SCAN and HSE06, without strain and with an older build. Other low shapes or spins were tried again here, and any that came lower was taken. HSE06 relaxed the atoms to 0.005 eV/Å without strain, and to 0.01 at each strain of the series. DD-r²SCAN and r²SCAN each moved the atoms again, without strain. Each method has its own lattice and elastic constants, and its cutoff's middle is 390 eV in HSE06, 450 eV in DD-r²SCAN and 450 eV in r²SCAN. DD-r²SCAN is a dielectric-dependent global hybrid on r²SCAN, whose 8.6% of exact exchange is the inverse of r²SCAN's optical permittivity. G₀W₀ gives only the slope of the host's gap, on r²SCAN's orbitals and lattice and among 6×6×6 k-points, and warned that its gap or screening isn't converged. Each relaxed cell was searched for lower electronic states, with an open shell's net spin held. A strained one starts from the unstrained structure and magnetic order, so another form may come lower under strain. Dipoles come from the stress less the perfect supercell's, averaged over the defect's own symmetry. Charged formation energies have Kumagai and Oba's correction, with r²SCAN's static permittivity and its slope in the strain. Their dipoles take the band edge's own slope, in place of the program's estimated offset.", "known_error": "Against measurements, and as a share of their mean size, HSE06 missed the volumes of 12 dopants in Si, Ge, GaAs and diamond by 20% on average, the pressure shifts of 16 levels in Si, Ge, GaAs and InP by 19%, and the traceless dipoles of 6 defects in Si and diamond by 26%, with every clear sign right. Most of those levels' shifts are largely the band's own. No other host was checked, and so no oxide or nitride.", "definitions": "Strain and stress are positive in tension. The conventional cell's a lies along x and its b in the plane of x and y, and tensors are listed as xx, yy, zz, yz, xz and xy. The elastic dipole is minus the formation energy's slope in the strain, with the atoms' chemical potentials fixed. The relaxation volume is that energy's slope in the pressure, where 1 Å³ is 6.24 meV/GPa. It's the crystal's change of volume at a fixed number of sites. An atom's listed neighbours are only its nearest, and may leave out bonds that are over about a tenth longer. So these volumes and the series leave out the new site that a vacancy's atom may take elsewhere, which its formation volume and enthalpy would include. A charged defect's values depend on where its electrons go, and have the Fermi level tied to the valence band's top unless they name the conduction band. Where a strain splits either edge, dipoles and slopes take its mean, while the series takes the highest valence state and the lowest conduction one. Under biaxial strain the crystal is a film on the named plane with a free face, and under uniaxial stress a bar along the named direction with free sides, both by linear elasticity. Slopes are for the printed orientation under each equivalent plane or direction. The series takes at each sign the one that lowers the energy most, as if the defect could turn. Each charge is oriented and turned by itself, so the difference of two charges' printed slopes needn't be a level's.", "notes": ["At the charge 0: Another spin lay close in the search, so the spin is uncertain.", "At a biaxial strain of -2% in HSE06, the charge -1 may have changed its form, as an atom moved 0.29 Å and its spin moved."], "host_crystal": {"space_group": "F-43m", "a_b_c_Å": {"HSE06": [5.684, 5.684, 5.684], "DD-r²SCAN": [5.658, 5.658, 5.658], "r²SCAN": [5.668, 5.668, 5.668]}, "volume_per_atom_Å3": {"HSE06": 22.95, "DD-r²SCAN": 22.64, "r²SCAN": 22.76}, "bulk_modulus_GPa": {"HSE06": 72, "DD-r²SCAN": 75, "r²SCAN": 72}, "elastic_constants_in_HSE06_GPa": {"C11": 117, "C12": 50, "C44": 60}, "band_gap_eV": {"HSE06": 1.28, "DD-r²SCAN": 1.4, "r²SCAN": 0.96}, "gap_under_pressure_meV_per_GPa": {"HSE06": 117.0, "DD-r²SCAN": 113.9, "r²SCAN": 110.7, "G₀W₀": 123.9}, "dipole_to_add_per_unit_charge_for_the_conduction_band_in_HSE06_eV": [8.4, 8.4, 8.4, 0.0, 0.0, 0.0]}, "states": [{"charge": 0, "net_spin_μB": 2, "structure_in_HSE06": {"point_group_within_0.04_Å": "m", "in_words": "One Si has 4 As at 2.36 to 2.41 Å, and lies on a site of Ga, which in the perfect crystal has 4 neighbours at a mean 2.46 Å. A site of Ga, which in the perfect crystal has 4 neighbours at a mean 2.46 Å, is empty, with 4 As at 2.17 to 2.39 Å from its middle. The largest moments, in μB, are 0.47 on As, 0.46 on As and 0.16 on As.", "nearest_atoms_Å": ["Si -1.42 0.04 1.42", "As 2.69 1.17 -2.69", "As 0.06 1.14 -0.06", "As 2.83 -1.41 -0.06", "As 0.06 -1.40 -2.83", "As -2.83 1.35 2.83", "As -2.80 -1.40 0.06", "As -0.07 -1.40 2.80"]}, "Bader_charges_and_volumes_in_HSE06": "Si +1.17 e and 14.8 Å³; the perfect host's As -0.82 e and 29.4 Å³; the perfect host's Ga +0.82 e and 16.5 Å³", "elastic_dipole_eV": {"HSE06": [-6.3, -9.2, -6.3, 0.9, -2.9, -0.9], "DD-r²SCAN": [-6.3, -9.1, -6.3, 1.1, -3.1, -1.1], "r²SCAN": [-6.9, -9.2, -6.9, 1.4, -3.2, -1.4]}, "relaxation_volume_Å3": {"HSE06": -16.1, "DD-r²SCAN": -15.4, "r²SCAN": -17.0}, "slopes_of_the_formation_energy": {"meV_per_%_of_biaxial_strain": {"(0 0 1), (1 0 0)": {"HSE06": 101, "DD-r²SCAN": 100, "r²SCAN": 102}, "(0 1 0)": {"HSE06": 48, "DD-r²SCAN": 48, "r²SCAN": 59}}, "meV_per_%_of_strain_under_uniaxial_stress": {"[1 1 0], [0 1 -1]": {"HSE06": 59, "DD-r²SCAN": 60, "r²SCAN": 65}, "[1 -1 0], [0 1 1]": {"HSE06": 40, "DD-r²SCAN": 38, "r²SCAN": 36}, "[1 0 -1]": {"HSE06": -7, "DD-r²SCAN": -8, "r²SCAN": -3}, "[1 0 1]": {"HSE06": 53, "DD-r²SCAN": 55, "r²SCAN": 62}}}}, {"charge": -1, "net_spin_μB": 1, "structure_in_HSE06": {"point_group_within_0.04_Å": "1", "in_words": "One Si has 4 As at 2.36 to 2.41 Å, and lies on a site of Ga, which in the perfect crystal has 4 neighbours at a mean 2.46 Å. A site of Ga, which in the perfect crystal has 4 neighbours at a mean 2.46 Å, is empty, with 3 As at 2.16 to 2.25 Å and 1 As at 2.42 Å from its middle. The largest moments, in μB, are 0.50 on As.", "nearest_atoms_Å": ["Si -1.41 1.41 0.04", "As 2.70 -2.64 1.20", "As 0.19 -2.66 -1.31", "As 0.08 -0.04 1.16", "As -2.83 2.83 1.35", "As -0.07 2.80 -1.40", "As -2.78 0.05 -1.41", "As 2.84 -0.03 -1.43"]}, "Bader_charges_and_volumes_in_HSE06": "Si +1.15 e and 14.9 Å³", "elastic_dipole_eV": {"HSE06": [-7.5, -8.1, -8.6, 2.0, 1.7, -2.4], "DD-r²SCAN": [-7.3, -8.0, -8.4, 2.1, 1.8, -2.5], "r²SCAN": [-7.4, -8.4, -8.6, 2.3, 1.7, -2.6]}, "relaxation_volume_Å3": {"HSE06": -18.0, "DD-r²SCAN": -16.8, "r²SCAN": -18.1}, "relaxation_volume_with_the_Fermi_level_at_the_conduction_band_Å3": {"HSE06": -36.7, "DD-r²SCAN": -35.1, "r²SCAN": -35.8}, "slopes_of_the_formation_energy": {"meV_per_%_of_biaxial_strain": {"(0 0 1)": {"HSE06": 83, "DD-r²SCAN": 81, "r²SCAN": 85}, "(0 1 0)": {"HSE06": 92, "DD-r²SCAN": 89, "r²SCAN": 89}, "(1 0 0)": {"HSE06": 104, "DD-r²SCAN": 101, "r²SCAN": 107}}, "meV_per_%_of_strain_under_uniaxial_stress": {"[1 1 0]": {"HSE06": 65, "DD-r²SCAN": 65, "r²SCAN": 68}, "[1 -1 0]": {"HSE06": 16, "DD-r²SCAN": 14, "r²SCAN": 15}, "[1 0 -1]": {"HSE06": 63, "DD-r²SCAN": 62, "r²SCAN": 61}, "[0 1 1]": {"HSE06": 31, "DD-r²SCAN": 28, "r²SCAN": 30}, "[0 1 -1]": {"HSE06": 71, "DD-r²SCAN": 71, "r²SCAN": 76}, "[1 0 1]": {"HSE06": 28, "DD-r²SCAN": 25, "r²SCAN": 26}}}}, {"charge": -2, "net_spin_μB": 0, "structure_in_HSE06": {"point_group_within_0.04_Å": "m", "in_words": "One Si has 4 As at 2.36 to 2.41 Å, and lies on a site of Ga, which in the perfect crystal has 4 neighbours at a mean 2.46 Å. A site of Ga, which in the perfect crystal has 4 neighbours at a mean 2.46 Å, is empty, with 4 As at 2.17 to 2.26 Å from its middle.", "nearest_atoms_Å": ["Si 1.41 -1.41 0.04", "As -0.17 2.68 -1.28", "As -2.68 0.17 -1.28", "As -2.66 2.66 1.23", "As -0.06 0.06 1.17", "As 2.83 -2.83 1.35", "As 2.78 -0.05 -1.41", "As 0.05 -2.78 -1.41"]}, "Bader_charges_and_volumes_in_HSE06": "Si +1.13 e and 15.0 Å³", "elastic_dipole_eV": {"HSE06": [-8.3, -8.3, -9.3, 0.1, -0.1, -0.6], "DD-r²SCAN": [-7.9, -7.9, -8.9, 0.1, -0.1, -0.6], "r²SCAN": [-7.9, -7.9, -8.9, 0.1, -0.1, -0.6]}, "relaxation_volume_Å3": {"HSE06": -19.2, "DD-r²SCAN": -17.6, "r²SCAN": -18.2}, "relaxation_volume_with_the_Fermi_level_at_the_conduction_band_Å3": {"HSE06": -56.7, "DD-r²SCAN": -54.1, "r²SCAN": -53.6}, "slopes_of_the_formation_energy": {"meV_per_%_of_biaxial_strain": {"(0 0 1)": {"HSE06": 87, "DD-r²SCAN": 82, "r²SCAN": 82}, "(0 1 0), (1 0 0)": {"HSE06": 105, "DD-r²SCAN": 100, "r²SCAN": 100}}, "meV_per_%_of_strain_under_uniaxial_stress": {"[1 1 0]": {"HSE06": 49, "DD-r²SCAN": 46, "r²SCAN": 46}, "[1 -1 0]": {"HSE06": 36, "DD-r²SCAN": 35, "r²SCAN": 35}, "[1 0 -1], [0 1 1]": {"HSE06": 50, "DD-r²SCAN": 48, "r²SCAN": 48}, "[0 1 -1], [1 0 1]": {"HSE06": 53, "DD-r²SCAN": 50, "r²SCAN": 50}}}}], "levels": [{"transition": "(0/-1)", "above_the_valence_band_eV": {"HSE06": 0.3, "DD-r²SCAN": 0.31, "r²SCAN": 0.16}, "growth_of_its_distance_from_the_valence_band_meV_per_GPa": {"HSE06": -12, "DD-r²SCAN": -9, "r²SCAN": -7}, "growth_of_its_distance_from_the_conduction_band_meV_per_GPa": {"HSE06": 129, "DD-r²SCAN": 123, "r²SCAN": 118}}, {"transition": "(-1/-2)", "above_the_valence_band_eV": {"HSE06": 0.52, "DD-r²SCAN": 0.53, "r²SCAN": 0.36}, "growth_of_its_distance_from_the_valence_band_meV_per_GPa": {"HSE06": -8, "DD-r²SCAN": -5, "r²SCAN": -1}, "growth_of_its_distance_from_the_conduction_band_meV_per_GPa": {"HSE06": 125, "DD-r²SCAN": 119, "r²SCAN": 111}}], "agreement_of_the_methods": "Each of the defect's volumes and slopes has 3 methods. Of the 29 that aren't close to zero, they agree on every sign, and their range is a median 6% of the largest size. They agree on the order of the charges' volumes.", "series_in_HSE06": {"hydrostatic_pressure": {"volume_change_%": [-1.5, 0.0, 1.5], "pressure_GPa": [1.12, 0.0, -1.04], "band_gap_eV": [1.413, 1.285, 1.158], "charge_0": {"change_in_formation_energy_meV": [-121, 0, 96], "mean_distance_from_Si_to_its_4_nearest_As_Å": [2.383, 2.393, 2.403], "mean_distance_from_an_empty_site_of_Ga_to_its_neighbours_Å": [2.246, 2.3, 2.356]}, "charge_-1": {"change_in_formation_energy_meV": [-132, 0, 111], "mean_distance_from_Si_to_its_4_nearest_As_Å": [2.386, 2.396, 2.406], "mean_distance_from_an_empty_site_of_Ga_to_its_neighbours_Å": [2.209, 2.253, 2.294]}, "charge_-2": {"change_in_formation_energy_meV": [-139, 0, 120], "mean_distance_from_Si_to_its_4_nearest_As_Å": [2.388, 2.398, 2.408], "mean_distance_from_an_empty_site_of_Ga_to_its_neighbours_Å": [2.162, 2.193, 2.225]}, "(0/-1)_above_the_valence_band_eV": [0.285, 0.296, 0.31], "(-1/-2)_above_the_valence_band_eV": [0.509, 0.516, 0.525]}, "biaxial_strain_on_(0 0 1)_unless_another_is_named": {"strain_%": [-2.0, -1.0, 0.0, 1.0, 2.0], "stress_GPa": [-2.67, -1.29, 0.0, 1.2, 2.32], "volume_change_per_unit_strain": 1.15, "band_gap_eV": [1.392, 1.342, 1.285, 1.114, 0.947], "rise_of_the_valence_top_beyond_its_mean_slope_meV": [82, 39, 0, 72, 141], "what_spin–orbit_coupling_would_add_to_that_rise_meV": [1, 1, 0, -29, -48], "charge_0": {"plane": ["(0 0 1)", "(0 0 1)", null, "(0 1 0)", "(0 1 0)"], "change_in_formation_energy_meV": [-306, -126, 0, 35, 48], "mean_distance_from_Si_to_its_4_nearest_As_Å": [2.377, 2.385, 2.393, 2.399, 2.406], "mean_distance_from_an_empty_site_of_Ga_to_its_neighbours_Å": [2.215, 2.256, 2.3, 2.343, 2.386]}, "charge_-1": {"plane": ["(1 0 0)", "(1 0 0)", null, "(0 0 1)", "(0 0 1)"], "change_in_formation_energy_meV": [-390, -164, 0, -4, -32], "mean_distance_from_Si_to_its_4_nearest_As_Å": [2.377, 2.387, 2.396, 2.402, 2.407], "mean_distance_from_an_empty_site_of_Ga_to_its_neighbours_Å": [2.171, 2.209, 2.253, 2.284, 2.317]}, "charge_-2": {"plane": ["(0 1 0)", "(0 1 0)", null, "(0 0 1)", "(0 0 1)"], "change_in_formation_energy_meV": [-415, -193, 0, -67, -147], "mean_distance_from_Si_to_its_4_nearest_As_Å": [2.381, 2.389, 2.398, 2.404, 2.409], "mean_distance_from_an_empty_site_of_Ga_to_its_neighbours_Å": [2.149, 2.171, 2.193, 2.221, 2.251]}, "(0/-1)_above_the_valence_band_eV": [0.212, 0.258, 0.296, 0.257, 0.216], "(-1/-2)_above_the_valence_band_eV": [0.491, 0.486, 0.516, 0.454, 0.401]}, "uniaxial_stress_along_[1 1 0]_unless_another_is_named": {"strain_%": [-1.0, 0.0, 1.0], "stress_GPa": [-1.25, 0.0, 1.19], "volume_change_per_unit_strain": 0.56, "band_gap_eV": [1.27, 1.285, 1.2], "rise_of_the_valence_top_beyond_its_mean_slope_meV": [59, 0, 34], "what_spin–orbit_coupling_would_add_to_that_rise_meV": [-24, 0, -7], "charge_0": {"direction": ["[1 1 0]", null, "[1 0 -1]"], "change_in_formation_energy_meV": [-73, 0, -10], "mean_distance_from_Si_to_its_4_nearest_As_Å": [2.389, 2.393, 2.395], "mean_distance_from_an_empty_site_of_Ga_to_its_neighbours_Å": [2.272, 2.3, 2.317]}, "charge_-1": {"direction": ["[0 1 -1]", null, "[1 -1 0]"], "change_in_formation_energy_meV": [-144, 0, -23], "mean_distance_from_Si_to_its_4_nearest_As_Å": [2.391, 2.396, 2.398], "mean_distance_from_an_empty_site_of_Ga_to_its_neighbours_Å": [2.224, 2.253, 2.267]}, "charge_-2": {"direction": ["[0 1 -1]", null, "[1 -1 0]"], "change_in_formation_energy_meV": [-176, 0, -38], "mean_distance_from_Si_to_its_4_nearest_As_Å": [2.394, 2.398, 2.4], "mean_distance_from_an_empty_site_of_Ga_to_its_neighbours_Å": [2.182, 2.193, 2.208]}, "(0/-1)_above_the_valence_band_eV": [0.225, 0.296, 0.283], "(-1/-2)_above_the_valence_band_eV": [0.484, 0.516, 0.501]}}, "run_times": ["r²SCAN relaxation and search for lower states of the perfect supercell, in the DFT code (256 atoms): 281 s on 32 vCPUs (AMD EPYC).", "r²SCAN relaxation, in the DFT code, 2 runs (255 atoms): 705 to 940 s each on 32 vCPUs (AMD EPYC 9755).", "HSE06 relaxation and search for lower states of the perfect supercell, in the DFT code (256 atoms): 90 s on one H200.", "HSE06 relaxation, in the DFT code, 2 runs (255 atoms): 53 to 77 s each on one H100.", "HSE06 relaxation and search for lower states, in the DFT code, 3 runs (255 atoms): 106 to 115 s each on one H100.", "HSE06 relaxations and searches for lower states under strain of the perfect supercell, in the DFT code, 8 runs (256 atoms): 166 to 315 s each on one H200.", "HSE06 relaxations and searches for lower states under strain, in the DFT code, 3 runs (255 atoms): 757 to 847 s each on one H100.", "DD-r²SCAN relaxation and search for lower states of the perfect supercell, in the DFT code (256 atoms): 122 s on one H200.", "DD-r²SCAN relaxation and search for lower states, in the DFT code, 3 runs (255 atoms): 133 to 155 s each on one H100.", "r²SCAN relaxation and search for lower states, in the DFT code, 3 runs (255 atoms): 590 to 1,243 s each on 32 vCPUs (AMD EPYC 9755, Intel Xeon 6975P-C)."]}